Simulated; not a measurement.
{"formula": "Cs2RuTe3O12", "space_group": "R-3m", "property": "effective masses", "method": {"name": "r²SCAN without spin–orbit coupling or phonons, as the bare bands' conductivity masses, averaged over each edge's carriers at 300 K", "program": "The DFT code and BoltzTraP2 26.3.1"}, "notes": ["A carrier's mass is the harmonic mean over directions.", "The distance to the next band is the least at one k-point, among the states within 0.1 eV of the edge.", "Spin–orbit coupling on its heavy atoms can change the masses markedly.", "The moments are held in their order, which a real crystal may have lost at 300 K. Another order, even of nearly the same energy, can halve or double a heavy mass.", "The remaining notes are on the crystal's structure and ground state.", "The magnetic orders were compared without spin–orbit coupling, which is strong on Ru, and can change which is lowest.", "r²SCAN can choose the wrong magnetic order, or give one to a crystal that really has none."], "caution": "Some of these results are doubtful; see the notes after them.", "structure": {"cell": {"a": 7.27, "c": 17.356}, "sites": [["Cs", "6c", 0, 0, 0.3743], ["Ru", "3a", 0, 0, 0], ["Te", "9d", 0.5, 0, 0.5], ["O", "18h", 0.1296, 0.8704, 0.1897], ["O", "18h", 0.1333, 0.8667, 0.9399]], "relaxed_in": "r²SCAN", "starting_structure": "a guess, made by putting other elements into another crystal's structure, and relaxing or resizing it with learned potentials"}, "values": {"electron_mass_mₑ": 4.4, "electron_masses_by_direction_mₑ": {"in the ab plane": 3.1, "along c": 23}, "electron_density_of_states_mass_mₑ": 6.7, "effective_density_of_conduction_states_at_300_K_per_cm3": 4.4e+20, "distance_to_the_next_conduction_band_of_its_spin_eV": 0.03, "hole_mass_mₑ": 8.2, "hole_masses_by_direction_mₑ": {"in the ab plane": 7.2, "along c": 12}, "hole_density_of_states_mass_mₑ": 11, "effective_density_of_valence_states_at_300_K_per_cm3": 8.6e+20, "distance_to_the_next_valence_band_of_its_spin_eV": 0.55}, "ground_state": {"method": "r²SCAN", "program": "dft", "energy_above_hull_meV_per_atom": 0, "magnetic_order": "antiferromagnetic"}, "notes_on_the_results": {"notes": ["The gap of these bands, 0.80 eV, is well under HSE06's, 2.13, so their edges may be other states than the real ones, or have other shapes.", "The magnetic cell is twice as large as the crystal's primitive cell. That folds the bands, so the next band can be the same one, brought from another wavevector.", "The remaining notes are on the crystal's structure and ground state.", "Without a U, the gap in r²SCAN of a compound with moments on an open d shell can be several times too narrow."], "on_the_method": {"known_error": "We have no test on magnets or on bands as narrow as its electrons' and holes', whose masses depend strongly on the functional, and whose real carriers often hop as small polarons."}}, "run_times": {"this_property": ["r²SCAN single point with band energies, 6 runs (36 atoms, 98 k-points, spin-polarised): from 12 s (bands at 16 k-points) to 2.7 min (bands at 320 k-points) on 16 vCPUs, summing to 7.8 min.", "BoltzTraP2, band interpolation and Boltzmann transport (36 atoms, 6 bands, 116 irreducible k-points): 6 s on 4 vCPUs (Intel Xeon).", "Together these used 2.1 vCPU-hours."]}}